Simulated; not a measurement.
{"reaction": "Co(CH2CHCH2)(CO)3 + AlCl3 → CoCl(CO)3 + Al(CH2CHCH2)Cl2", "what": "Exchange of ligands in the gas: CH2CHCH2 on Co changes places with Cl on the Al of AlCl3.", "abbreviations": {"CH2CHCH2": "allyl"}, "about": "One reaction of two uncharged molecules in the gas. The first is a precursor for atomic layer or chemical vapour deposition, a fragment of one or the product of its earlier exchanges, and the other a co-reactant, etchant, by-product or radical that it may meet. Such reactions run where doses overlap, and are only analogues of those on a surface. The reaction was listed by rule, so the same pair may react faster in another way, and its molecules may never have been made. Each is taken as a monomer, though some, such as BH3 and many of Al's, dimerise. Formulas show which atoms are joined, and no multiple bonds.", "method": {"program": "PySCF 2.15.1, in Gaussian basis sets with density fitting. Elements beyond Kr have scalar-relativistic core potentials, and lighter ones no relativity.", "search": "The learned potential OrbMol-v2 searched each molecule's shapes, conformers and spins. It sought the path from random guesses with the bonds half made, and by drawing the free molecules together, and followed each saddle down on both sides. Isomers of one complex are taken to interconvert freely.", "structures": "The lowest few forms of each molecule and the lowest path's saddles were relaxed in ωB97X-D3(BJ), in def2-TZVP with def2-SVP on C and H. So were that path's intermediates, and the reactants' complex and the deepest one where the potential binds them by over 34 kJ/mol, in one whole spin. That functional also gave the harmonic vibrations (by finite differences), the dipoles, the Mayer bond orders and the Hirshfeld charges, whose free atoms are spherical, spin-restricted Hartree–Fock ones. A structure that is marked as repeated is ωB97X-V's instead, as are its vibrations.", "energies": "Single points on those structures in def2-TZVPD, with no counterpoise correction. ωB97M-V is the main method, and each molecule has the spin that is lowest in it. Open shells are unrestricted, and so is a singlet saddle, pair's complex or molecule with a partly filled d shell, where ωB97X-D3(BJ) finds that lower. Those states were tested for stability only in that functional, from which the others start. The d⁰ molecules of Cr, Ru and Os were tested too, unless a doubt says otherwise, but are taken as open shells only where all four functionals prefer that by 8 kJ/mol or more, since exact exchange favours it. Other singlet molecules are restricted and untested. r²SCAN has no exact exchange, and usually puts barriers too low. Spin–orbit coupling is left out, but for the levels of free O, OH and halogen atoms, which are from separate first-order PBE0 runs in our DFT code.", "CCSD(T)": "On restricted Hartree–Fock orbitals with a frozen core, in def2-TZVPP, plus MP2's change on going to def2-QZVPP. It isn't extrapolated to a complete basis. Transition metals' outer s and p shells, and the d shells of Ga to Br and In to I, are correlated in these valence bases with no counterpoise correction, which overbinds their saddles and complexes (by up to 26 kJ/mol, or 39%, in a few tests in MP2).", "thermal_terms": "Ideal gases at 1 bar, of rigid rotors with unscaled harmonic vibrations, each in one conformer. The entropy of modes under about 100 cm⁻¹ is damped by Grimme's formula. All the methods share these terms.", "rates": "Transition-state theory from the free reactants over each saddle, with Eckart's tunnelling. That is in series with their meeting, as hard spheres 5 Å across, and with the products' parting, by detailed balance with such a meeting (or for a single product, with its falling apart at kT/h). They're forward rates, in the limit of high pressure, with any complex in a steady state. An error of 10 kJ/mol changes one eightfold at 300 °C. The shared entropies' error can be tenfold too, and isn't in the spread."}, "known_errors": ["Against measurements on small molecules, ωB97M-V missed three of our five marks. Its reaction enthalpies are off by 7 kJ/mol on average (8%) in 27 cases with no transition metal, which passed, and by 20 (24%) in 14 with one, which missed. Its 16 rates of abstraction are off threefold on average, which passed. Its 12 other rates are off twentyfold, and their changes between like cases by 106%, which missed. The worst are its only two of transition metals: Ti(NMe2)4 with NH3 is ten million times too slow, for no known reason, and Fe(CO)4 with H2, which changes spin, 20,000 times too fast. Its 20 activation energies are off by 7 kJ/mol (42%), which missed. In that order CCSD(T), which lacks that Ti case, is off by 6%, 16%, elevenfold, eightfold and 21%. Four more cases have no calculated rate. Nearly all the rates are of silanes and germanes, and none is of Mo, W, Ru, Rh or Ir, nor of an exchange between centres, a silylation, an addition to an oxo or a transfer of O.", "In 47 random cases with a rate, most of them small, a separate search from other random starts gave one over ten times higher in 1 (2%), by 300,000 times, and over ten times lower in 2.", "DFT refines only the potential's lowest saddle for a stage, unless that fails. "], "molecules": {"Co(CH2CHCH2)(CO)3": {"spin": "singlet", "reacting_bonds": ["Co–C 1.99 Å, order 0.48; summed over that group's 3 donor atoms, 1.93"], "charges_e": ["Co -0.02"], "dipole_D": 1.75, "symmetry_number": 1}, "AlCl3": {"spin": "singlet", "reacting_bonds": ["Al–Cl 2.07 Å, order 1.27"], "charges_e": ["Al +0.54"], "dipole_D": 0.0, "symmetry_number": 6}, "CoCl(CO)3": {"spin": "triplet", "reacting_bonds": ["Co–Cl 2.15 Å, order 0.94"], "charges_e": ["Co +0.06"], "dipole_D": 4.51, "symmetry_number": 3}, "Al(CH2CHCH2)Cl2": {"spin": "singlet", "reacting_bonds": ["Al–C 1.94 Å, order 1.01; summed over that group's 3 donor atoms, 1.52"], "charges_e": ["Al +0.48"], "dipole_D": 2.8, "symmetry_number": 1}}, "reaction_enthalpy_at_298_K_kJ_mol": {"ωB97M-V": 51.4, "PW6B95-D3(BJ)": 57.4, "PBE0-D3(BJ)": 66.7, "r²SCAN-D4": 128.7, "CCSD(T)": 142.0, "range": "90.6 kJ/mol, 102% of their mean size", "signs": "agree"}, "of_which_zero_point_kJ_mol": -11.7, "reaction_entropy_at_298_K_J_mol_K": 62.4, "ωB97M-V_reaction_free_energy_at_1_bar_kJ_mol": {"100 °C": 28.7, "200 °C": 23.1, "300 °C": 17.6, "400 °C": 12.0}, "paths": [{"whole_spin": "singlet", "tries": 64, "path": "The lowest found. A lower one may exist.", "stages": [{"repeated": "So it was repeated in ωB97X-V, which gave any structure and vibrations here.", "imaginary_mode_cm-1": "46i", "enthalpy_over_the_free_reactants_at_298_K_kJ_mol": {"ωB97M-V": -13.6, "PW6B95-D3(BJ)": -17.4, "PBE0-D3(BJ)": -7.7, "r²SCAN-D4": 18.9, "range": "36.3 kJ/mol, 252% of their mean size", "signs": "differ"}, "of_which_zero_point_kJ_mol": -0.2, "entropy_at_298_K_J_mol_K": -178.5, "parting": ["Co–C 2.12 Å, order 0.45; summed over that group's 3 donor atoms, 1.23", "Al–Cl 2.15 Å, order 1.03"], "forming": ["Co–Cl 3.43 Å, order 0.07", "Al–C 2.11 Å, order 0.66; summed over that group's 3 donor atoms, 0.68"], "charge_on_the_first_reactants_atoms_e": 0.4, "structure_Å": "Co 0.00 0.00 0.00; C -1.49 1.38 -1.56; H -2.22 1.86 -0.89; H -1.61 1.73 -2.60; C -1.48 -0.06 -1.51; H -1.07 -0.58 -2.39; C -1.92 -0.83 -0.44; H -1.91 -1.93 -0.52; H -2.65 -0.42 0.26; C 0.85 -1.37 -0.83; O 1.36 -2.26 -1.30; C -0.83 0.59 1.52; O -1.33 0.89 2.50; C 1.62 0.56 0.63; O 2.63 0.81 1.06; Al 0.17 2.68 -1.58; Cl -0.49 4.23 -2.87; Cl 0.55 3.47 0.38; Cl 1.83 1.60 -2.41"}, {"no_barrier": "On the potential the free products can fall together into an intermediate with both the old and the new bonds with no barrier. ωB97X-D3(BJ) single points at 24 places on that approach, from +54 to -121 kJ/mol over those molecules in their lowest spins, show none over 4 kJ/mol, though one between two of them wouldn't show, and that functional and basis tend to bind more than ωB97M-V does."}], "lowest_complexes_found": [{"what": "the reactants' complex", "enthalpy_over_the_free_reactants_at_298_K_kJ_mol": {"ωB97M-V": -74.6, "PW6B95-D3(BJ)": -75.2, "PBE0-D3(BJ)": -69.0, "r²SCAN-D4": -57.9, "range": "17.3 kJ/mol, 25% of their mean size", "signs": "agree"}, "entropy_at_298_K_J_mol_K": -187.2, "parting": ["Co–C 2.02 Å, order 0.47; summed over that group's 3 donor atoms, 1.96", "Al–Cl 2.12 Å, order 1.11"], "forming": ["Co–Cl 3.74 Å, order 0.02", "Al–C 2.93 Å, order 0.07"], "other_bonds_between_the_two": ["Co–Al 2.56 Å, order 0.38"], "charge_on_the_first_reactants_atoms_e": 0.38}, {"what": "an intermediate with both the old and the new bonds", "enthalpy_over_the_free_reactants_at_298_K_kJ_mol": {"ωB97M-V": -35.1, "PW6B95-D3(BJ)": -37.4, "PBE0-D3(BJ)": -36.2, "r²SCAN-D4": -18.6, "range": "18.8 kJ/mol, 59% of their mean size", "signs": "agree"}, "entropy_at_298_K_J_mol_K": -166.8, "parting": ["Co–C 2.12 Å, order 0.64; summed over that group's 3 donor atoms, 0.85", "Al–Cl 2.19 Å, order 0.85"], "forming": ["Co–Cl 2.42 Å, order 0.42", "Al–C 2.04 Å, order 0.74; summed over that group's 3 donor atoms, 0.86"], "charge_on_the_first_reactants_atoms_e": 0.23}]}, {"whole_spin": "triplet", "tries": 64, "path": "The lowest found, which DFT didn't confirm whole, so it has no rate. A lower one may exist.", "stages": [{"no_way_in": "The potential has a fall into the products' complex, but in ωB97X-D3(BJ) that starts 89 kJ/mol above the free reactants in their lowest states, so it says nothing of their barrier."}]}], "rates": {"whole_spin": "singlet", "°C": [100, 200, 300, 400], "log10_rate_constant_cm3_per_molecule_and_s": {"ωB97M-V": [-14.1, -14.2, -14.3, -14.4], "PW6B95-D3(BJ)": [-14.5, -13.8, -14.0, -14.1], "PBE0-D3(BJ)": [-15.8, -14.9, -14.9, -14.9], "r²SCAN-D4": [-24.4, -20.6, -18.2, -17.1], "range": [10.3, 6.8, 4.2, 3.0]}, "ωB97M-V_log10_chance_per_collision": [-4.5, -4.7, -4.8, -5.0], "ωB97M-V_limited_at_300_°C_by": "a saddle", "ωB97M-V_tunnelling_factor_at_the_highest_saddle": [1.0, 1.0, 1.0, 1.0]}, "doubts": ["Some of these results are doubtful; see the notes after them."], "notes_on_the_results": {"doubts": ["CCSD(T) is unsure for Co(CH2CHCH2)(CO)3, whose T1 diagnostic is 0.052.", "The rate is the singlet path's, which the products in their lowest spins can reach only by a change of spin. That crossing wasn't calculated, and can make it far slower, unless they can first form in that spin at little cost.", "Its highest saddle lies below the free reactants in electronic energy, where transition-state theory overstates the rate. No barrier was sought on the way into the complex before it."]}, "run_times": ["search over shapes, conformers and spins, with the learned potential OrbMol-v2, 4 runs (4 to 15 atoms): 13 to 78 s each on 4 vCPUs (AMD EPYC, Intel Xeon).", "ωB97X-D3(BJ) relaxations and vibrations, and single points in four functionals, in PySCF, 2 runs (11 to 15 atoms): 300 to 2,497 s each on 8 vCPUs (AMD EPYC).", "ωB97X-D3(BJ) relaxations and vibrations, and single points in four functionals, in PySCF (4 atoms): 68 s on 4 vCPUs (AMD EPYC).", "ωB97X-D3(BJ) relaxations and vibrations, and single points in four functionals, in PySCF (8 atoms): 2,742 s on 16 vCPUs (AMD EPYC).", "search for a reaction's path, with the learned potential OrbMol-v2, 2 runs (19 atoms): 590 s each on 16 vCPUs (AMD EPYC).", "ωB97X-D3(BJ) saddle search and vibrations, and single points in four functionals, in PySCF (19 atoms): 18,344 s on 16 vCPUs (AMD EPYC).", "ωB97X-V saddle search and vibrations, and single points in four functionals, in PySCF (19 atoms): 4,107 s on 32 vCPUs (AMD EPYC).", "ωB97X-D3(BJ) single points along a path, in PySCF, 2 runs (19 atoms): 2,324 to 3,295 s each on 16 vCPUs (AMD EPYC).", "ωB97X-D3(BJ) relaxation of a complex, its vibrations, and single points in four functionals, in PySCF, 2 runs (19 atoms): 3,558 to 4,124 s each on 16 vCPUs (AMD EPYC).", "CCSD(T) in a triple-zeta basis, and MP2 in that and a quadruple-zeta one, in PySCF, 2 runs (8 to 15 atoms): 4,518 to 5,087 s each on 32 vCPUs (AMD EPYC).", "CCSD(T) in a triple-zeta basis, and MP2 in that and a quadruple-zeta one, in PySCF (4 atoms): 81 s on 4 vCPUs (AMD EPYC).", "CCSD(T) in a triple-zeta basis, and MP2 in that and a quadruple-zeta one, in PySCF (11 atoms): 410 s on 8 vCPUs (AMD EPYC)."]}